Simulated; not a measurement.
{"formula": "SrAl2(SeO3)4", "space_group": "P-1", "property": "Bader charges", "method": {"name": "r²SCAN, with Bader's analysis of the density", "program": "our DFT code", "known_error": "In our tests on over 100 crystals, our DFT code's and VASP's mean charges of an element differed by 0.01 e in the median, and by about 0.3 e at most, in perchlorates, where our DFT code's match a calculation with all the electrons."}, "notes": ["A Bader charge is not an oxidation state: in a salt it's usually smaller, and in an alloy it also counts how the atoms share the space.", "Our own script averages the atoms' charges, and gives any maximum of the density on a bond between two like atoms of a non-metal or metalloid to those atoms.", "The remaining notes are on the crystal's structure and ground state.", "The gap in r²SCAN is typically 20 to 30% too narrow, by our tests."], "structure": {"cell": {"a": 5.09, "b": 6.76, "c": 14.757, "alpha": 86.27, "beta": 89.43, "gamma": 84.67}, "sites": [["Sr", "2i", 0.0736, 0.0087, 0.2511], ["Al", "1a", 0, 0, 0], ["Al", "1b", 0, 0, 0.5], ["Al", "2i", 0.4661, 0.4981, 0.2489], ["Se", "2i", 0.0304, 0.5566, 0.6219], ["Se", "2i", 0.0368, 0.4441, 0.8798], ["Se", "2i", 0.4627, 0.2024, 0.5828], ["Se", "2i", 0.4863, 0.2005, 0.0809], ["O", "2i", 0.0036, 0.2738, 0.9668], ["O", "2i", 0.0639, 0.7227, 0.5331], ["O", "2i", 0.134, 0.6468, 0.2068], ["O", "2i", 0.2037, 0.0622, 0.6003], ["O", "2i", 0.2044, 0.6474, 0.7076], ["O", "2i", 0.2139, 0.9281, 0.897], ["O", "2i", 0.2863, 0.3812, 0.3471], ["O", "2i", 0.2872, 0.9828, 0.4192], ["O", "2i", 0.293, 0.008, 0.078], ["O", "2i", 0.359, 0.3923, 0.8517], ["O", "2i", 0.4021, 0.2612, 0.1894], ["O", "2i", 0.4997, 0.7415, 0.3072]], "relaxed_in": "r²SCAN", "starting_structure": "a guess, made by putting other elements into another crystal's structure, and relaxing or resizing it with learned potentials"}, "values": {"mean_charges_e": {"Sr": 1.72, "Al": 2.6, "Se": 2.1, "O": -1.28}, "mean_basin_volumes_Å3": {"Sr": 17.7, "Al": 3.2, "Se": 14.4, "O": 14.2}}, "ground_state": {"method": "r²SCAN", "program": "our DFT code", "energy_above_hull_meV_per_atom": 0, "magnetic_order": "none"}, "run_times": {"this_property": ["Our DFT code, r²SCAN single point with Bader charges (38 atoms, 80 k-points): 30 s on 16 vCPUs (AMD EPYC)."]}}